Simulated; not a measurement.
{"formula": "La3Rh2Si3", "space_group": "Cmcm", "property": "Bader charges", "method": {"name": "r²SCAN, with Bader's analysis of the density", "program": "our DFT code", "known_error": "In our tests on over 100 crystals, our DFT code's and VASP's mean charges of an element differed by 0.01 e in the median, and by about 0.3 e at most, in perchlorates, where our DFT code's match a calculation with all the electrons."}, "notes": ["Sites are numbered by element in the order of the structure's list, and are given only where an element's atoms differ by 0.05 e or more.", "A Bader charge is not an oxidation state: in a salt it's usually smaller, and in an alloy it also counts how the atoms share the space.", "Our own script averages the atoms' charges, and gives any maximum of the density on a bond between two like atoms of a non-metal or metalloid to those atoms.", "Electrons between the atoms, as in an electride, count as an atom's unless the density has a maximum there."], "values": {"mean_charges_e": {"La": 1.39, "Rh": -1.16, "Si": -0.62}, "charges_of_unlike_sites_e": {"La1": 1.33, "La2": 1.42, "Si1": -1.37, "Si2": -0.24}, "mean_basin_volumes_Å3": {"La": 23.3, "Rh": 21.9, "Si": 21.8}}, "structure": {"cell": {"a": 4.253, "b": 11.592, "c": 14.531}, "sites": [["La", "4c", 0, 0.151, 0.25], ["La", "8f", 0, 0.4267, 0.1084], ["Rh", "8f", 0, 0.2747, 0.5736], ["Si", "4c", 0, 0.8365, 0.25], ["Si", "8f", 0, 0.1342, 0.046]], "relaxed_in": "r²SCAN", "starting_structure": "a guess, made by putting other elements into another crystal's structure, and relaxing or resizing it with learned potentials"}, "ground_state": {"method": "r²SCAN", "program": "our DFT code", "energy_above_hull_meV_per_atom": 93, "magnetic_order": "none"}, "run_times": {"this_property": ["Our DFT code, r²SCAN single point with Bader charges (16 atoms, 288 k-points): 16 s on 16 vCPUs (AMD EPYC)."]}}